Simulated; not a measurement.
{"series": "incorporation of an adatom, as the top layers change (dopant: As; crystal: Si; face: (001)-2×1; cover: none)", "what_changes": "the top layers", "about": "These values are gathered from the members' own records, and the series may have further members that aren't given here. A pair of members is compared in the methods that have both. The methods disagree on it if two put it in opposite orders, each by more than any stated margin, and it's otherwise too close to tell if one is within that margin. Signs are counted likewise. A percentage is null where the mean size is within the margin. Agreement between methods doesn't show that they're right.", "quantities": [{"quantity": "the incorporation energy, in eV", "methods_and_checks": ["Plane-wave PAW DFT on slabs in the DFT code, with no zero-point terms. A learned potential proposed the structures, r²SCAN+rVV10 converged them, and any other method is a single point on those. This sort of energy hasn't been checked against measurements. RPBE has no dispersion term, so can put a state that dispersion binds, as it does a large adsorbed molecule, far too high. The methods' agreement is therefore also counted without it."], "members": [{"member": "the crystal's own", "r²SCAN+rVV10": -0.4, "HSE06-D3(BJ)": -0.37, "rev-vdW-DF2": -0.35, "RPBE": -0.32}, {"member": "with its top layer of Ge", "r²SCAN+rVV10": -0.53, "HSE06-D3(BJ)": -0.52, "rev-vdW-DF2": -0.52, "RPBE": -0.51}, {"member": "with its top layer of Sb", "r²SCAN+rVV10": -0.52, "HSE06-D3(BJ)": -0.49, "rev-vdW-DF2": -0.48, "RPBE": -0.49}], "agreement": {"margin": 0.03, "all methods but RPBE": {"on_each_member's_sign": {"agree": 3, "disagree": 0}, "on_each_pair's_order": {"agree": 2, "disagree": 0, "too_close_to_tell": 1}}, "all methods": {"on_each_member's_sign": {"agree": 3, "disagree": 0}, "on_each_pair's_order": {"agree": 2, "disagree": 0, "too_close_to_tell": 1}}, "HSE06-D3(BJ) against r²SCAN+rVV10": {"on_each_member's_sign": {"agree": 3, "disagree": 0}, "on_each_pair's_order": {"agree": 2, "disagree": 0, "too_close_to_tell": 1}, "mean_difference": 0.0233, "mean_absolute_difference_as_percent_of_the_mean_size": 4.8, "mean_absolute_difference_in_changes_between_members_as_percent_of_their_mean_size": 15.4}, "rev-vdW-DF2 against r²SCAN+rVV10": {"on_each_member's_sign": {"agree": 3, "disagree": 0}, "on_each_pair's_order": {"agree": 2, "disagree": 0, "too_close_to_tell": 1}, "mean_difference": 0.0333, "mean_absolute_difference_as_percent_of_the_mean_size": 6.9, "mean_absolute_difference_in_changes_between_members_as_percent_of_their_mean_size": 30.8}, "RPBE against r²SCAN+rVV10": {"on_each_member's_sign": {"agree": 3, "disagree": 0}, "on_each_pair's_order": {"agree": 2, "disagree": 0, "too_close_to_tell": 1}, "mean_difference": 0.0433, "mean_absolute_difference_as_percent_of_the_mean_size": 9.0, "mean_absolute_difference_in_changes_between_members_as_percent_of_their_mean_size": 46.2}}}]}